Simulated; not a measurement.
{"material": "Ia-3 Lu₂O₃(110) on P-4m2 AlInAs₂(112) [zincblende (110)]", "family": "junctions of semiconductors and insulators", "design": {"substrate": "AlInAs2", "film": "Lu2O3", "fit": 1}, "method": "One abrupt interface between two stoichiometric slabs in vacuum, at 0 K, with the film strained to the substrate. Indices are on the axes of each space group's standard setting. Each crystal was relaxed beforehand in r²SCAN+rVV10 in VASP. The learned potential PET-MAD ranked its faces and endings, and with D3 chose the arrangement, and but for magnetic metals and some other magnets set the film's thinning and inner displacements and each slab's far face, which DFT holds as they are. r²SCAN+rVV10 in our DFT code (PAW, 480 eV, dipole correction) relaxed up to 6 Å on each side of the interface, and the same atoms of each slab alone, for up to three pairs of endings. The values are those of the pair with the highest work of separation less the cost of its two cuts, which is the potential's less what the bare slabs gain in DFT. Band edges are those of the unstrained bulk crystals in HSE06, plus any spin–orbit shift from r²SCAN in VASP, lined up by the atoms' potentials in each slab's middle, and followed to the interface along any field there.", "check_against_measurements": {"summary": "The valence offsets were compared with published measurements on 103 pairs, whatever face was measured, and the conduction offsets on 40, many of them derived from measured gaps. They were 0.91 and 0.93 eV off (root mean square). Half of the valence offsets were within 0.38 eV, but 19 missed by over 1 eV, and the worst by 3.9 eV. Sorted afterwards, those with a face that is said to be made neutral by a partly filled plane, or with a warning of a field, did no better than predicting no change, and those with a gap of over 6 eV were about 1.2 eV off. The work and the dipole are unchecked. About a fifth of the library was added after this comparison: most of its magnets, ordered alloys and semimetals, every crystal of over 24 atoms, and those with Pr, Nd or a noble gas.", "properties": {"valence offset": {"bar": "missed, with a mean error in a change of 0.92 eV, against a bar of 0.35 and 1.76 for predicting no change", "least_change_taken_as_resolved": "0.95 eV"}, "conduction offset": {"bar": "missed, with a mean error in a change of 0.70 eV, against a bar of 0.35 and 1.42 for predicting no change", "least_change_taken_as_resolved": "0.95 eV"}}}, "warnings": ["The 4f electrons of Lu are held in the core, as for a trivalent atom, by pslibrary's PAW files with an added f projector that was set by agreement with VASP.", "AlInAs₂ is a small ordered cell, which stands for a crystal whose mixed atoms are usually disordered. Its gap and band edges may differ from a random one's by a few tenths of an eV.", "Only those faces of Lu₂O₃ that have small cells were tried, so it may have one of lower energy.", "Nothing tests how far the two crystals would react in time, or whether this interface could be grown. Other faces, endings or oxygen contents can give very different values."], "caution": "Some of these results are doubtful; see the notes after them.", "substrate": {"formula": "AlInAs2", "space_group": "P-4m2", "face": "(112)", "cells_in_the_ending": 1, "outer_planes_before_relaxing": "AlInAs₂, AlInAs₂ at 2.2 Å", "on_the_relaxed_bare_face": "each element's outermost atom lies at a depth of 0.0 Å for As, 0.7 Å for In and 0.8 Å for Al", "hse06_gap_eV": 1.4, "r2scan_rvv10_gap_without_spin_orbit_coupling_eV": 1.22, "spin_orbit_coupling_included": true, "bare_ionisation_energy_eV": 5.35, "bare_electron_affinity_eV": 3.95}, "film": {"formula": "Lu2O3", "space_group": "Ia-3", "face": "(110)", "cells_in_the_ending": 1, "outer_planes_before_relaxing": "Lu₃O₃, LuO₃ at 0.4 Å, LuO₃ at 1.8 Å, Lu₃O₂ at 2.2 Å", "on_the_relaxed_bare_face": "each element's outermost atom lies at a depth of 0.0 Å for O and 0.1 Å for Lu", "note": "The lattice lengths are the unstrained crystal's, and the bare levels the strained film's.", "hse06_gap_eV": 5.72, "r2scan_rvv10_gap_without_spin_orbit_coupling_eV": 4.64, "spin_orbit_coupling_included": true, "bare_ionisation_energy_eV": 6.01, "bare_electron_affinity_eV": 0.29}, "fit": "2 cells of Lu₂O₃(110) on 3 of AlInAs₂(112), with [001] along [20-1], in 146.0 Å² and 332 atoms; the film is strained by −0.6% and −1.0% in the plane and +0.8% along its normal", "values": {"valence_offset_eV": -2.24, "conduction_offset_eV": 2.07, "work_of_separation_J_per_m2": 0.85, "shortest_distance_across_A": 1.78, "interface_dipole_eV": -1.59, "alignment": "straddling (type I), with the lower conduction edge in AlInAs₂ and the higher valence edge in AlInAs₂"}, "standard_errors": {}, "definitions": {"valence_offset_eV": "The film's valence edge less the substrate's.", "conduction_offset_eV": "The film's conduction edge less the substrate's.", "work_of_separation_J_per_m2": "The energy to part the interface into two relaxed slabs, with the film still strained.", "shortest_distance_across_A": "The shortest distance between an atom of the substrate and one of the film.", "interface_dipole_eV": "How far joining raises the film's levels against the substrate's, from where a common vacuum level puts them."}, "search": ["the learned potential PET-MAD, with D3's dispersion, relaxed 32 placings of 2 pairs of endings, and has a work of separation of 0.90 J/m² for this one", "AlInAs₂ ends, before relaxing and in one cell of its face, in AlInAs₂, AlInAs₂ at 2.2 Å", "Lu₂O₃ ends, before relaxing and in one cell of its face, in Lu₃O₃, LuO₃ at 0.4 Å, LuO₃ at 1.8 Å, Lu₃O₂ at 2.2 Å", "AlInAs₂'s indices are on its ordered cell's axes, and its (112) is the (110) face of its parent zincblende"], "other_endings": ["in the same DFT with Lu₂O₃ ending in LuO₃, Lu₃O₂ at 0.4 Å, O at 0.6 Å, Lu₃O₃ at 2.0 Å, which ranks 0.13 J/m² behind: valence offset −2.02 eV, conduction offset +2.30 eV, dipole −1.16 eV and work of separation 0.73 J/m², with a bare ionisation energy of 6.21 eV for Lu₂O₃ and O–Al nearest across (its joined cell's furthest atom, of O, moved 0.93 Å)"], "bonding": "shortest distance across 1.78 Å (O–Al, the film's atom first); contacts within 1.17 times their covalent radii and 0.7 Å of both atoms' shortest: O–Al 1.4 per nm² at 1.78 Å, O–In 0.7 per nm² at 2.27 Å, Lu–As 5.5 per nm² at 2.83–3.44 Å, Lu–In 1.4 per nm² at 3.20–3.49 Å", "structure": {"cell_A": [[5.855, 8.311, 0.0], [-11.709, 8.311, 0.0], [0.0, 0.0, 53.76]], "symbols": "As In Al As As In Al As As In Al As As In Al As As In Al As As In Al As As In Al As As In Al As As In Al As As In Al As As In Al As As In Al As As In Al As As In Al As As In Al As As In Al As As In Al As As In Al As As In Al As As In Al As As In Al As As In Al As As In Al As As In Al As As In Al As As In Al As As In Al As As In Al As As In Al As As In Al As As In Al As As In Al As As In Al As O Lu O O Lu Lu O O Lu O Lu O O O Lu Lu O O O Lu O Lu O O Lu Lu O O Lu O Lu O O O Lu Lu O O O Lu O Lu O O Lu Lu O O Lu O Lu O O O Lu Lu O O O Lu O Lu O O Lu Lu O O Lu O Lu O O O Lu Lu O O O Lu O Lu O O Lu Lu O O Lu O Lu O O O Lu Lu O O O Lu O Lu O O Lu Lu O O Lu O Lu O O O Lu Lu O O O Lu O Lu O O Lu Lu O O Lu O Lu O O O Lu Lu O O O Lu O Lu O O Lu Lu O O Lu O Lu O O O Lu Lu O O O Lu O Lu O O Lu Lu O O Lu O Lu O O O Lu Lu O O O Lu O Lu O O Lu Lu O O Lu O Lu O O O Lu Lu O O O Lu", "substrate_atoms": 132, "positions_from_the_learned_potential_A": [[-1.55, 10.13, 6.68], [-6.28, 12.36, 7.44], [-6.29, 8.14, 7.48], [-7.6, 6.2, 6.85], [-10.25, 8.08, 9.0], [-2.91, 10.24, 8.95], [-2.93, 14.41, 9.01], [-4.37, 12.41, 9.19], [-7.33, 6.02, 11.04], [-5.88, 16.51, 11.18], [-5.87, 12.34, 11.17], [-1.5, 10.36, 11.21], [-4.39, 12.27, 13.14], [-2.93, 14.44, 13.23], [-2.93, 10.28, 13.23], [-10.25, 8.29, 13.31], [-1.46, 10.21, 15.21], [-0.0, 12.37, 15.3], [-5.85, 16.53, 15.3], [-7.32, 6.23, 15.39], [-10.25, 8.14, 17.29], [-2.93, 10.31, 17.38], [-2.93, 14.47, 17.38], [-4.39, 12.48, 17.47], [-7.32, 6.08, 19.37], [-5.85, 16.56, 19.46], [-0.0, 12.4, 19.46], [-1.46, 10.42, 19.55], [-4.39, 12.33, 21.45], [-2.93, 14.5, 21.54], [-2.93, 10.34, 21.54], [-4.39, 8.35, 21.63], [-1.47, 10.25, 23.5], [-5.89, 12.45, 23.55], [-5.87, 16.56, 23.56], [-7.26, 6.29, 23.65], [-10.16, 8.18, 25.49], [-3.0, 10.33, 25.61], [-8.59, 6.22, 25.69], [-4.27, 12.63, 25.63], [-7.42, 6.07, 27.81], [-5.95, 8.23, 27.91], [-6.14, 12.55, 27.09], [-1.73, 10.42, 27.84], [-7.4, 10.13, 6.68], [-0.42, 4.05, 7.44], [5.42, 8.14, 7.48], [4.11, 6.2, 6.85], [1.46, 8.08, 9.0], [-8.76, 10.24, 8.95], [2.93, 6.1, 9.01], [1.48, 4.1, 9.19], [-7.33, 14.33, 11.04], [-0.02, 8.2, 11.18], [-0.01, 4.03, 11.17], [-7.36, 10.36, 11.21], [1.46, 3.96, 13.14], [2.93, 6.12, 13.23], [-8.78, 10.28, 13.23], [1.46, 8.29, 13.31], [-7.32, 10.21, 15.21], [-5.85, 12.37, 15.3], [0.0, 8.22, 15.3], [-7.32, 14.54, 15.39], [1.46, 8.14, 17.29], [-8.78, 10.31, 17.38], [2.93, 6.16, 17.38], [1.46, 4.17, 17.47], [-7.32, 14.39, 19.37], [0.0, 8.25, 19.46], [-5.85, 12.4, 19.46], [-7.32, 10.42, 19.55], [1.46, 4.02, 21.45], [2.93, 6.19, 21.54], [-8.78, 10.34, 21.54], [-10.25, 8.35, 21.63], [-7.35, 10.27, 23.53], [0.03, 4.14, 23.68], [-0.01, 8.27, 23.58], [4.34, 6.28, 23.75], [1.5, 8.21, 25.56], [-8.86, 10.45, 25.67], [2.86, 6.15, 25.75], [1.35, 4.24, 25.99], [4.16, 6.07, 27.87], [5.44, 8.2, 27.1], [-0.17, 4.23, 28.07], [-7.17, 10.5, 27.61], [-1.55, 1.82, 6.68], [-0.42, 12.36, 7.44], [-0.43, 8.14, 7.48], [-1.75, 6.2, 6.85], [-4.4, 8.08, 9.0], [2.95, 10.24, 8.95], [-2.93, 6.1, 9.01], [-4.37, 4.1, 9.19], [-1.48, 6.02, 11.04], [-5.88, 8.2, 11.18], [-0.01, 12.34, 11.17], [-1.5, 2.05, 11.21], [-4.39, 3.96, 13.14], [-2.93, 6.12, 13.23], [2.93, 10.28, 13.23], [-4.39, 8.29, 13.31], [-1.46, 1.9, 15.21], [-0.0, 4.06, 15.3], [-5.85, 8.22, 15.3], [-1.46, 6.23, 15.39], [-4.39, 8.14, 17.29], [2.93, 10.31, 17.38], [-2.93, 6.16, 17.38], [-4.39, 4.17, 17.47], [-1.46, 6.08, 19.37], [-5.85, 8.25, 19.46], [-0.0, 4.09, 19.46], [-1.46, 2.11, 19.55], [-4.39, 4.02, 21.45], [-2.93, 6.19, 21.54], [2.93, 10.34, 21.54], [1.46, 8.35, 21.63], [-1.44, 1.96, 23.52], [0.02, 12.4, 23.63], [-5.84, 8.3, 23.64], [-1.48, 6.28, 23.72], [-4.44, 8.17, 25.68], [-2.89, 2.09, 25.69], [-3.0, 6.19, 25.67], [-4.43, 4.17, 25.84], [-1.75, 6.1, 27.75], [-0.44, 8.29, 27.24], [-0.08, 12.25, 27.8], [-1.49, 2.15, 27.96], [-1.29, 12.13, 47.08], [-6.06, 14.0, 46.86], [-3.95, 14.25, 47.0], [-7.51, 9.62, 46.87], [-3.37, 12.1, 46.68], [-6.3, 7.96, 46.64], [-5.22, 6.14, 46.86], [0.01, 1.66, 46.49], [-0.72, 10.19, 46.5], [-5.6, 12.05, 46.46], [-6.45, 4.96, 45.41], [-5.33, 8.95, 45.11], [-5.85, 15.0, 45.06], [-7.31, 7.02, 45.09], [-3.59, 14.93, 44.98], [2.23, 10.77, 45.06], [-9.77, 8.74, 44.81], [-2.74, 12.84, 44.79], [0.14, 11.31, 44.83], [-0.27, 0.55, 44.71], [-2.77, 3.75, 43.46], [-6.16, 7.77, 43.33], [-5.6, 5.57, 43.38], [-2.66, 10.32, 43.18], [-9.27, 10.01, 43.11], [-6.34, 14.14, 43.1], [-7.1, 9.68, 43.04], [-4.15, 14.41, 42.88], [-3.59, 12.23, 42.88], [4.7, 7.92, 42.77], [-3.6, 2.86, 41.52], [-9.9, 8.69, 41.44], [-6.99, 7.18, 41.42], [0.0, 11.27, 41.37], [-6.14, 5.09, 41.27], [-0.3, 0.92, 41.27], [-2.39, 12.97, 41.18], [-3.89, 4.99, 41.12], [-4.43, 11.04, 41.11], [-9.09, 6.75, 41.03], [-4.17, 7.99, 39.77], [-9.08, 9.88, 39.7], [1.95, 10.05, 39.69], [-4.43, 14.02, 39.53], [-6.34, 7.92, 39.45], [-3.42, 12.08, 39.45], [-2.4, 10.13, 39.37], [-5.85, 5.78, 39.21], [-3.61, 5.96, 39.2], [-8.52, 7.85, 39.13], [-0.67, 0.78, 37.87], [-2.4, 13.1, 37.79], [-0.01, 10.85, 37.78], [-4.44, 11.18, 37.72], [2.24, 10.75, 37.63], [-3.6, 14.92, 37.62], [-3.91, 4.57, 37.53], [-5.7, 8.66, 37.47], [-5.71, 15.45, 37.46], [-6.16, 4.67, 37.38], [-8.61, 7.92, 36.12], [-3.24, 11.93, 36.05], [0.26, 1.44, 36.03], [-5.59, 6.16, 35.88], [-6.34, 14.15, 35.8], [-0.49, 10.0, 35.8], [-4.17, 13.84, 35.72], [1.69, 10.24, 35.57], [-6.52, 8.06, 35.55], [-1.15, 12.07, 35.48], [-9.43, 7.04, 34.19], [-4.05, 4.52, 34.13], [-4.08, 11.32, 34.15], [-5.85, 15.44, 34.07], [-0.27, 0.94, 33.96], [-6.16, 5.07, 33.95], [-5.32, 8.82, 33.9], [-9.71, 9.2, 33.77], [-7.31, 6.9, 33.79], [-3.23, 2.59, 33.7], [-1.2, 12.12, 32.36], [-6.17, 14.03, 32.39], [-3.93, 14.21, 32.42], [-7.25, 9.8, 32.11], [-3.44, 12.11, 32.13], [-6.22, 7.87, 32.07], [-5.32, 5.9, 32.05], [0.03, 1.63, 31.9], [-0.74, 10.05, 31.99], [-5.58, 11.98, 31.76], [-6.7, 5.02, 30.55], [-5.3, 8.94, 29.93], [-5.85, 15.02, 30.55], [-7.5, 6.95, 30.78], [-3.65, 14.88, 30.32], [2.3, 10.78, 30.28], [-9.9, 8.72, 30.2], [-2.89, 12.8, 30.23], [-5.21, 3.73, 29.42], [-0.35, 0.39, 30.25], [1.64, 3.82, 47.08], [-3.14, 5.69, 46.86], [-1.03, 5.94, 47.0], [1.28, 9.62, 46.87], [-0.45, 3.79, 46.68], [2.48, 7.96, 46.64], [3.56, 6.14, 46.86], [-2.92, 9.97, 46.49], [-9.5, 10.19, 46.5], [-2.67, 3.74, 46.46], [2.33, 4.96, 45.41], [3.45, 8.95, 45.11], [-2.93, 6.69, 45.06], [1.47, 7.02, 45.09], [-0.66, 6.62, 44.98], [-6.55, 10.77, 45.06], [-0.98, 8.74, 44.81], [0.19, 4.53, 44.79], [-8.64, 11.31, 44.83], [-3.2, 8.86, 44.71], [-5.7, 12.06, 43.46], [2.62, 7.77, 43.33], [3.18, 5.57, 43.38], [0.27, 2.01, 43.18], [-0.48, 10.01, 43.11], [-3.42, 5.83, 43.1], [1.68, 9.68, 43.04], [-1.22, 6.1, 42.88], [-0.66, 3.92, 42.88], [-4.08, 7.92, 42.77], [-6.53, 11.17, 41.52], [-1.12, 8.69, 41.44], [1.79, 7.18, 41.42], [-8.78, 11.27, 41.37], [2.64, 5.09, 41.27], [-3.23, 9.23, 41.27], [0.54, 4.66, 41.18], [-6.82, 13.3, 41.12], [-1.5, 2.73, 41.11], [-0.31, 6.75, 41.03], [4.61, 7.99, 39.77], [-0.3, 9.88, 39.7], [-6.83, 10.05, 39.69], [-1.51, 5.71, 39.53], [2.44, 7.92, 39.45], [-0.49, 3.77, 39.45], [0.53, 1.82, 39.37], [2.93, 5.78, 39.21], [-6.53, 14.27, 39.2], [0.26, 7.85, 39.13], [-3.6, 9.09, 37.87], [0.52, 4.79, 37.79], [-8.79, 10.85, 37.78], [-1.52, 2.87, 37.72], [-6.55, 10.75, 37.63], [-0.68, 6.61, 37.62], [-6.83, 12.88, 37.53], [3.08, 8.66, 37.47], [-2.78, 7.14, 37.46], [2.62, 4.67, 37.38], [0.17, 7.92, 36.12], [-0.32, 3.62, 36.05], [-2.66, 9.75, 36.03], [3.19, 6.16, 35.88], [-3.42, 5.84, 35.8], [-9.27, 10.0, 35.8], [-1.24, 5.53, 35.72], [-7.1, 10.24, 35.57], [2.27, 8.06, 35.55], [1.78, 3.76, 35.48], [-0.67, 6.97, 34.21], [-7.01, 12.82, 34.12], [-1.11, 3.07, 34.05], [-2.92, 7.1, 34.07], [-3.25, 9.23, 34.0], [2.59, 5.08, 33.95], [3.44, 8.86, 33.88], [-0.98, 9.13, 33.82], [1.42, 6.9, 33.82], [-6.17, 10.89, 33.72], [1.62, 3.94, 32.36], [-3.23, 5.73, 32.37], [-0.95, 5.84, 32.36], [1.37, 10.04, 32.09], [-0.49, 3.73, 32.05], [2.37, 7.93, 32.06], [3.45, 6.04, 32.08], [-3.02, 9.92, 31.9], [-9.41, 10.11, 31.72], [-2.65, 3.72, 31.65], [2.29, 5.03, 30.55], [3.46, 9.07, 30.64], [-2.96, 6.98, 30.72], [1.29, 6.94, 30.55], [-0.76, 6.66, 30.37], [-6.54, 10.77, 30.35], [-0.93, 8.77, 30.38], [0.21, 4.45, 29.8], [-8.44, 11.52, 30.35], [-3.11, 8.89, 30.07]], "relaxed_positions_A": [[-1.55, 10.13, 6.68], [-6.28, 12.36, 7.44], [-6.29, 8.14, 7.48], [-7.6, 6.2, 6.85], [-10.25, 8.08, 9.0], [-2.91, 10.24, 8.95], [-2.93, 14.41, 9.01], [-4.37, 12.41, 9.19], [-7.33, 6.02, 11.04], [-5.88, 16.51, 11.18], [-5.87, 12.34, 11.17], [-1.5, 10.36, 11.21], [-4.39, 12.27, 13.14], [-2.93, 14.44, 13.23], [-2.93, 10.28, 13.23], [-10.25, 8.29, 13.31], [-1.46, 10.21, 15.21], [0.0, 12.37, 15.3], [-5.85, 16.53, 15.3], [-7.32, 6.23, 15.39], [-10.25, 8.14, 17.29], [-2.93, 10.31, 17.38], [-2.93, 14.47, 17.38], [-4.39, 12.48, 17.47], [-7.32, 6.08, 19.37], [-5.85, 16.56, 19.46], [0.0, 12.4, 19.46], [-1.46, 10.42, 19.55], [-4.39, 12.33, 21.45], [-2.93, 14.5, 21.54], [-2.93, 10.34, 21.54], [-4.39, 8.35, 21.63], [-1.46, 10.25, 23.5], [-5.89, 12.44, 23.56], [-5.87, 16.56, 23.57], [-7.25, 6.29, 23.64], [-10.15, 8.18, 25.49], [-2.99, 10.31, 25.62], [-8.59, 6.22, 25.69], [-4.26, 12.61, 25.63], [-7.42, 6.05, 27.81], [-6.0, 8.24, 27.92], [-6.15, 12.57, 27.06], [-1.77, 10.47, 27.87], [-7.4, 10.13, 6.68], [-0.42, 4.05, 7.44], [5.42, 8.14, 7.48], [4.11, 6.2, 6.85], [1.46, 8.08, 9.0], [-8.76, 10.24, 8.95], [2.93, 6.1, 9.01], [1.48, 4.1, 9.19], [-7.33, 14.33, 11.04], [-0.02, 8.2, 11.18], [-0.01, 4.03, 11.17], [-7.36, 10.36, 11.21], [1.46, 3.96, 13.14], [2.93, 6.12, 13.23], [-8.78, 10.28, 13.23], [1.46, 8.29, 13.31], [-7.32, 10.21, 15.21], [-5.85, 12.37, 15.3], [0.0, 8.22, 15.3], [-7.32, 14.54, 15.39], [1.46, 8.14, 17.29], [-8.78, 10.31, 17.38], [2.93, 6.16, 17.38], [1.46, 4.17, 17.47], [-7.32, 14.39, 19.37], [0.0, 8.25, 19.46], [-5.85, 12.4, 19.46], [-7.32, 10.42, 19.55], [1.46, 4.02, 21.45], [2.93, 6.19, 21.54], [-8.78, 10.34, 21.54], [-10.25, 8.35, 21.63], [-7.36, 10.27, 23.54], [0.03, 4.12, 23.68], [-0.0, 8.27, 23.6], [4.33, 6.28, 23.74], [1.48, 8.21, 25.61], [-8.88, 10.47, 25.69], [2.85, 6.15, 25.76], [1.32, 4.25, 26.01], [4.15, 6.07, 27.89], [5.44, 8.19, 27.11], [-0.22, 4.24, 28.1], [-7.19, 10.53, 27.63], [-1.55, 1.82, 6.68], [-0.42, 12.36, 7.44], [-0.43, 8.14, 7.48], [-1.75, 6.2, 6.85], [-4.4, 8.08, 9.0], [2.95, 10.24, 8.95], [-2.93, 6.1, 9.01], [-4.37, 4.1, 9.19], [-1.48, 6.02, 11.04], [-5.88, 8.2, 11.18], [-0.01, 12.34, 11.17], [-1.5, 2.05, 11.21], [-4.39, 3.96, 13.14], [-2.93, 6.12, 13.23], [2.93, 10.28, 13.23], [-4.39, 8.29, 13.31], [-1.46, 1.9, 15.21], [0.0, 4.06, 15.3], [-5.85, 8.22, 15.3], [-1.46, 6.23, 15.39], [-4.39, 8.14, 17.29], [2.93, 10.31, 17.38], [-2.93, 6.16, 17.38], [-4.39, 4.17, 17.47], [-1.46, 6.08, 19.37], [-5.85, 8.25, 19.46], [0.0, 4.09, 19.46], [-1.46, 2.11, 19.55], [-4.39, 4.02, 21.45], [-2.93, 6.19, 21.54], [2.93, 10.34, 21.54], [1.46, 8.35, 21.63], [-1.45, 1.95, 23.53], [0.03, 12.4, 23.64], [-5.84, 8.3, 23.65], [-1.47, 6.27, 23.7], [-4.45, 8.15, 25.69], [-2.89, 2.08, 25.71], [-2.97, 6.2, 25.67], [-4.41, 4.18, 25.86], [-1.77, 6.13, 27.78], [-0.44, 8.34, 27.37], [-0.08, 12.26, 27.82], [-1.5, 2.13, 27.97], [-1.29, 12.12, 47.03], [-6.06, 13.99, 46.81], [-3.95, 14.25, 46.94], [-7.51, 9.62, 46.82], [-3.37, 12.09, 46.63], [-6.3, 7.96, 46.58], [-5.22, 6.13, 46.81], [0.0, 1.65, 46.43], [-0.72, 10.19, 46.44], [-5.6, 12.04, 46.4], [-6.45, 4.95, 45.35], [-5.33, 8.95, 45.05], [-5.85, 14.99, 45.0], [-7.31, 7.01, 45.04], [-3.59, 14.93, 44.93], [2.23, 10.76, 45.01], [-9.77, 8.73, 44.76], [-2.74, 12.83, 44.74], [0.14, 11.3, 44.78], [-0.27, 0.54, 44.66], [-2.77, 3.74, 43.4], [-6.16, 7.76, 43.28], [-5.6, 5.57, 43.32], [-2.66, 10.31, 43.13], [-9.27, 10.01, 43.06], [-6.35, 14.13, 43.04], [-7.11, 9.67, 42.98], [-4.15, 14.4, 42.82], [-3.59, 12.22, 42.82], [4.7, 7.91, 42.71], [-3.6, 2.85, 41.47], [-9.9, 8.69, 41.38], [-6.99, 7.17, 41.37], [-0.0, 11.26, 41.31], [-6.14, 5.08, 41.22], [-0.3, 0.91, 41.22], [-2.39, 12.96, 41.12], [-3.89, 4.98, 41.06], [-4.43, 11.03, 41.05], [-9.09, 6.74, 40.97], [-4.17, 7.98, 39.72], [-9.08, 9.87, 39.64], [1.95, 10.05, 39.63], [-4.44, 14.02, 39.47], [-6.34, 7.91, 39.39], [-3.42, 12.07, 39.39], [-2.4, 10.12, 39.32], [-5.85, 5.77, 39.16], [-3.61, 5.95, 39.14], [-8.52, 7.84, 39.07], [-0.67, 0.77, 37.82], [-2.4, 13.1, 37.73], [-0.01, 10.84, 37.72], [-4.45, 11.17, 37.66], [2.24, 10.74, 37.57], [-3.6, 14.91, 37.57], [-3.91, 4.56, 37.48], [-5.7, 8.65, 37.42], [-5.71, 15.45, 37.4], [-6.16, 4.66, 37.32], [-8.62, 7.91, 36.07], [-3.24, 11.92, 35.99], [0.26, 1.43, 35.98], [-5.59, 6.15, 35.83], [-6.34, 14.14, 35.75], [-0.49, 9.99, 35.74], [-4.17, 13.83, 35.66], [1.69, 10.23, 35.51], [-6.52, 8.05, 35.5], [-1.15, 12.07, 35.42], [-9.44, 7.04, 34.16], [-4.05, 4.51, 34.11], [-4.07, 11.3, 34.1], [-5.84, 15.43, 34.03], [-0.28, 0.93, 33.93], [-6.15, 5.07, 33.93], [-5.31, 8.82, 33.87], [-9.73, 9.18, 33.75], [-7.31, 6.89, 33.77], [-3.23, 2.58, 33.67], [-1.19, 12.11, 32.35], [-6.15, 14.02, 32.37], [-3.93, 14.18, 32.41], [-7.26, 9.79, 32.13], [-3.43, 12.09, 32.11], [-6.24, 7.86, 32.07], [-5.32, 5.92, 32.05], [0.05, 1.65, 31.9], [-0.73, 10.05, 31.94], [-5.57, 11.97, 31.76], [-6.67, 5.02, 30.58], [-5.31, 8.93, 29.97], [-5.82, 15.02, 30.55], [-7.49, 6.94, 30.77], [-3.63, 14.89, 30.34], [2.32, 10.76, 30.29], [-9.88, 8.72, 30.25], [-2.87, 12.83, 30.25], [-5.22, 3.72, 29.44], [-0.33, 0.39, 30.26], [1.64, 3.81, 47.03], [-3.14, 5.68, 46.81], [-1.03, 5.93, 46.94], [1.27, 9.62, 46.82], [-0.45, 3.78, 46.63], [2.48, 7.96, 46.58], [3.56, 6.13, 46.81], [-2.92, 9.96, 46.43], [-9.5, 10.19, 46.44], [-2.68, 3.73, 46.4], [2.33, 4.95, 45.35], [3.45, 8.95, 45.05], [-2.93, 6.68, 45.0], [1.47, 7.01, 45.04], [-0.66, 6.62, 44.93], [-6.55, 10.76, 45.01], [-0.99, 8.73, 44.76], [0.18, 4.52, 44.74], [-8.64, 11.3, 44.78], [-3.2, 8.85, 44.66], [-5.7, 12.05, 43.4], [2.62, 7.76, 43.28], [3.18, 5.57, 43.32], [0.27, 2.0, 43.13], [-0.49, 10.01, 43.06], [-3.42, 5.82, 43.04], [1.68, 9.67, 42.98], [-1.22, 6.09, 42.82], [-0.66, 3.91, 42.82], [-4.08, 7.91, 42.71], [-6.53, 11.16, 41.47], [-1.12, 8.69, 41.38], [1.79, 7.17, 41.37], [-8.78, 11.26, 41.31], [2.64, 5.08, 41.22], [-3.23, 9.22, 41.22], [0.54, 4.65, 41.12], [-6.82, 13.29, 41.06], [-1.5, 2.72, 41.05], [-0.31, 6.74, 40.97], [4.61, 7.98, 39.72], [-0.3, 9.87, 39.64], [-6.84, 10.05, 39.63], [-1.51, 5.71, 39.47], [2.44, 7.91, 39.39], [-0.49, 3.76, 39.39], [0.53, 1.81, 39.32], [2.93, 5.77, 39.16], [-6.54, 14.26, 39.14], [0.26, 7.84, 39.07], [-3.6, 9.08, 37.82], [0.52, 4.79, 37.73], [-8.8, 10.84, 37.72], [-1.52, 2.86, 37.66], [-6.55, 10.74, 37.57], [-0.68, 6.6, 37.57], [-6.83, 12.87, 37.48], [3.08, 8.65, 37.42], [-2.78, 7.14, 37.4], [2.62, 4.66, 37.32], [0.17, 7.91, 36.07], [-0.32, 3.61, 35.99], [-2.66, 9.74, 35.98], [3.19, 6.15, 35.83], [-3.42, 5.83, 35.75], [-9.27, 9.99, 35.74], [-1.24, 5.52, 35.66], [-7.1, 10.23, 35.51], [2.26, 8.05, 35.5], [1.78, 3.76, 35.42], [-0.67, 6.98, 34.19], [-7.0, 12.82, 34.09], [-1.13, 3.04, 34.03], [-2.91, 7.09, 34.04], [-3.24, 9.22, 33.95], [2.61, 5.09, 33.92], [3.44, 8.85, 33.84], [-0.98, 9.12, 33.78], [1.42, 6.9, 33.8], [-6.15, 10.88, 33.7], [1.61, 3.95, 32.35], [-3.23, 5.72, 32.37], [-0.97, 5.82, 32.37], [1.38, 10.01, 32.07], [-0.49, 3.73, 32.06], [2.4, 7.92, 32.05], [3.45, 6.03, 32.07], [-2.99, 9.92, 31.87], [-9.42, 10.13, 31.75], [-2.65, 3.7, 31.66], [2.28, 5.01, 30.57], [3.48, 9.07, 30.66], [-2.92, 6.96, 30.74], [1.3, 6.92, 30.59], [-0.74, 6.65, 30.41], [-6.55, 10.75, 30.38], [-0.93, 8.75, 30.34], [0.18, 4.47, 29.83], [-8.44, 11.51, 30.38], [-3.11, 8.85, 30.08]], "largest_force_eV_per_A": 0.057}, "notes_on_the_results": {"known_limit": "Where our DFT code holds a lanthanide's 4f shell in the core, it uses pslibrary's PAW files with an added f projector. That projector was set by agreement with VASP, so a repeat in VASP isn't wholly independent. "}, "run_times": ["structure search with the learned potential PET-MAD and D3 (332 atoms): 783 s on 16 vCPUs (Intel Xeon).", "r²SCAN+rVV10 potentials and edges of a bulk crystal in our DFT code (4 atoms): 4 s on 16 vCPUs (AMD EPYC).", "HSE06 band edges of a bulk crystal in our DFT code (4 atoms): 7 s on 16 vCPUs (AMD EPYC).", "r²SCAN+rVV10 potentials and edges of a bulk crystal in our DFT code (40 atoms): 13 s on 16 vCPUs (AMD EPYC).", "HSE06 band edges of a bulk crystal in our DFT code (40 atoms): 102 s on 60 vCPUs (AMD EPYC).", "r²SCAN+rVV10 relaxation of a slab in our DFT code, 2 runs (332 atoms): 11,920 to 12,360 s each on 60 vCPUs (Intel Xeon).", "r²SCAN+rVV10 single point of a slab in our DFT code, 2 runs (332 atoms): 2,533 to 3,295 s each on 60 vCPUs (Intel Xeon).", "r²SCAN+rVV10 relaxation of a slab in our DFT code (132 atoms): 248 s on 16 vCPUs (Intel Xeon).", "r²SCAN+rVV10 single point of a slab in our DFT code (132 atoms): 151 s on 16 vCPUs (Intel Xeon).", "r²SCAN+rVV10 relaxation of a slab in our DFT code, 2 runs (200 atoms): 2,852 to 2,999 s each on 16 vCPUs (Intel Xeon).", "r²SCAN+rVV10 single point of a slab in our DFT code, 2 runs (200 atoms): 643 to 1,279 s each on 16 vCPUs (AMD EPYC, Intel Xeon)."]}